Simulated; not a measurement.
{"material": "amorphous Si₁₅Se₈₅", "family": "chalcogenide glasses", "design": {"Ge": 0, "As": 0, "Sb": 0, "Si": 15, "Ga": 0, "chalcogens": {"Se": 100}}, "nominal_atomic_percent": {"Si": 15, "Se": 85.0}, "method": "One small cell of this glass, which a learned potential quenched from the melt. r²SCAN-D3 in the DFT code relaxed the atoms without spin, in a cell whose volume the potential had set, and HSE06 was run on the result. A gap lies between a cell's highest filled and lowest empty levels at Γ. The gap without tail states leaves about four orbitals per hundred atoms out of each band. The formation energy is from the elements' crystals, with no correction. The quench is many orders of magnitude faster than any real melt's, and the glass has no hydrogen or pores, so a deposited film may be denser or lighter. This composition may crystallise or unmix when it is really melted. In tests r²SCAN-D3 lowered the potential's resting cells by 20 to 75 meV/atom, so the potential's structures are approximate.", "check_against_measurements": "None of these values has been checked against measurements.", "atoms_in_the_cell": {"Se": 68, "Si": 12}, "shows_crystalline_order": false, "formation_energy_ev_per_atom": -0.137, "r2scan_gap_ev": 1.553, "r2scan_gap_without_tail_states_ev": 1.89, "hse06_gap_ev": 2.2, "hse06_gap_without_tail_states_ev": 2.527, "relaxation": {"converged": true, "steps": 44, "energy_change_ev": -4.878, "largest_force_left_ev_per_angstrom": 0.037}, "structure_from_the_learned_potential": {"cubic_cell_side_angstrom": 13.752, "positions_angstrom": {"Se": [[8.649, 11.128, 3.904], [5.299, 2.528, 4.362], [7.287, 6.607, 4.161], [7.29, 3.144, 3.265], [3.593, 5.562, 5.136], [4.851, 13.119, 9.654], [10.563, 7.394, 12.764], [9.711, 13.211, 3.61], [1.018, 12.875, 8.946], [7.692, 8.771, 0.676], [0.755, 6.863, 3.095], [12.4, 10.088, 2.69], [7.66, 0.5, 6.073], [2.467, 8.82, 5.86], [11.011, 8.184, 2.608], [5.637, 11.319, 12.824], [5.771, 8.421, 4.031], [7.368, 10.191, 9.631], [13.489, 1.46, 11.757], [7.791, 6.292, 10.531], [2.911, 6.489, 11.13], [2.346, 3.028, 10.002], [11.084, 2.126, 6.602], [10.251, 2.77, 10.043], [8.003, 0.284, 11.836], [12.675, 13.161, 5.772], [6.053, 2.134, 6.561], [11.397, 1.85, 12.771], [2.804, 8.445, 13.676], [9.378, 9.425, 12.928], [2.635, 2.429, 2.624], [12.994, 2.31, 7.963], [0.414, 2.819, 1.906], [0.183, 5.909, 6.685], [5.503, 7.48, 7.73], [13.123, 3.256, 3.95], [4.534, 13.017, 2.09], [6.749, 10.88, 1.121], [0.231, 9.53, 11.185], [6.616, 5.22, 2.381], [5.775, 11.151, 6.653], [7.239, 5.546, 12.682], [11.463, 10.874, 8.714], [3.133, 5.084, 9.241], [12.167, 7.33, 6.024], [9.289, 13.729, 1.362], [8.731, 3.755, 13.073], [2.082, 12.35, 12.832], [0.345, 3.61, 11.073], [8.739, 8.587, 6.512], [2.182, 1.464, 6.24], [9.558, 3.4, 7.871], [2.848, 9.833, 1.842], [10.1, 6.784, 10.57], [0.647, 12.934, 2.428], [3.488, 5.012, 12.875], [3.099, 13.332, 5.175], [13.194, 10.166, 0.442], [6.388, 2.852, 10.06], [8.314, 13.547, 8.23], [3.906, 6.57, 0.822], [9.682, 10.682, 6.001], [11.97, 10.741, 11.032], [11.487, 0.031, 0.547], [4.478, 1.281, 12.757], [11.369, 4.727, 3.363], [0.946, 9.173, 8.93], [0.043, 11.04, 5.845]], "Si": [[6.833, 9.348, 7.564], [5.941, 0.839, 11.044], [1.359, 11.326, 0.977], [12.348, 6.765, 3.807], [2.628, 0.147, 2.985], [6.591, 12.065, 8.585], [4.416, 7.62, 5.7], [13.676, 11.047, 8.107], [8.3, 2.466, 11.211], [4.161, 12.922, 13.59], [0.352, 0.459, 7.208], [1.671, 6.785, 5.19]]}}, "structure_relaxed_by_dft": {"cubic_cell_side_angstrom": 13.752, "positions_angstrom": {"Se": [[8.101, 11.665, 4.559], [5.621, 2.595, 4.107], [7.705, 6.99, 3.929], [7.642, 3.36, 3.159], [3.624, 5.367, 5.845], [4.828, 12.962, 9.898], [11.077, 7.605, 12.553], [9.03, 13.256, 3.207], [0.571, 0.269, 8.682], [7.891, 8.618, 0.154], [1.097, 6.498, 3.273], [12.644, 9.895, 2.846], [7.077, 0.649, 6.097], [2.754, 8.777, 5.897], [11.257, 8.046, 2.642], [5.853, 11.354, 12.945], [5.683, 8.185, 4.142], [7.568, 10.298, 9.697], [12.011, 1.181, 11.691], [8.683, 6.27, 10.044], [1.723, 6.424, 10.607], [1.639, 2.876, 11.55], [10.1, 2.175, 6.151], [10.162, 2.743, 9.602], [8.143, 0.172, 11.718], [12.316, 13.14, 5.599], [5.909, 2.783, 6.399], [11.239, 1.511, 0.175], [4.055, 8.462, 13.698], [9.853, 9.582, 12.806], [2.629, 2.024, 2.031], [12.36, 2.941, 6.555], [0.37, 2.038, 1.335], [0.273, 5.953, 6.897], [5.823, 7.349, 7.937], [12.902, 2.798, 3.22], [4.936, 13.029, 2.328], [7.038, 10.49, 1.142], [13.694, 9.393, 10.99], [7.241, 5.443, 2.21], [5.625, 10.999, 6.863], [7.893, 5.689, 12.102], [11.453, 11.563, 9.407], [2.308, 4.112, 9.783], [12.14, 6.88, 5.813], [9.869, 12.13, 1.274], [8.771, 3.604, 12.881], [2.27, 12.345, 13.213], [13.024, 3.192, 11.209], [8.773, 8.724, 6.465], [1.554, 1.956, 5.505], [9.183, 3.68, 7.667], [3.39, 9.569, 1.931], [10.971, 7.055, 10.32], [1.257, 12.202, 3.056], [1.316, 6.124, 12.813], [3.244, 0.308, 5.371], [13.573, 9.877, 0.624], [6.329, 2.742, 10.099], [8.113, 13.631, 8.043], [3.43, 6.244, 0.153], [9.77, 10.804, 6.096], [12.359, 11.226, 11.587], [11.913, 13.26, 1.196], [4.681, 1.23, 12.928], [11.7, 4.676, 2.454], [1.395, 10.601, 9.556], [13.584, 11.271, 6.328]], "Si": [[6.95, 9.339, 7.727], [6.001, 0.727, 11.146], [1.755, 10.966, 1.196], [12.611, 6.426, 3.614], [2.919, 0.013, 3.114], [6.543, 12.078, 8.662], [4.605, 7.422, 5.999], [13.539, 11.877, 8.511], [8.385, 2.348, 10.998], [4.412, 12.888, 0.092], [13.57, 1.0, 6.651], [1.829, 6.722, 5.438]]}}, "run_times": ["a learned potential's quench at 0.5 K/ps in LAMMPS, 4 melts to a run, 4 runs (400 atoms): 3,991 to 6,416 s each on 4 vCPUs (AMD EPYC).", "a learned potential's quench of 6 small cells in LAMMPS (80 atoms): 275 s on 4 vCPUs (AMD EPYC).", "r²SCAN-D3 relaxation, 6 runs (80 atoms): 206 to 676 s each on 16 vCPUs (AMD EPYC, Intel Xeon).", "r²SCAN-D3 single point, 6 runs (80 atoms): 11 to 29 s each on 16 vCPUs (AMD EPYC, Intel Xeon).", "HSE06 single point, 6 runs (80 atoms): 35 to 55 s each on 16 vCPUs (AMD EPYC, Intel Xeon)."]}